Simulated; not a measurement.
{"material": "P4₁32 Mo₃Al₂C(100) on 4H SiC(10-10)", "family": "metals on semiconductors and insulators", "design": {"substrate": "SiC 4H", "film": "Mo3Al2C", "fit": 1}, "method": "One abrupt interface between two stoichiometric slabs in vacuum, at 0 K, with the film strained to the substrate. Indices are on the axes of each space group's standard setting. Each crystal was relaxed beforehand in r²SCAN+rVV10 in VASP. The learned potential PET-MAD ranked its faces and endings, and with D3 chose the arrangement, and but for magnetic metals and some other magnets set the film's thinning and inner displacements and each slab's far face, which DFT holds as they are. r²SCAN+rVV10 in our DFT code (PAW, 480 eV, dipole correction) relaxed up to 6 Å on each side of the interface, and the same atoms of each slab alone, for up to three pairs of endings. The values are those of the pair with the highest work of separation less the cost of its two cuts, which is the potential's less what the bare slabs gain in DFT. Band edges are those of the unstrained bulk crystals in HSE06, plus any spin–orbit shift from r²SCAN in VASP, lined up by the atoms' potentials in each slab's middle, and followed to the interface along any field there.", "check_against_measurements": {"summary": "The barriers were compared with published measurements on 249 pairs, whatever face was measured and with a pair's two barriers related by its measured gap, and were 0.45 eV off for electrons and 0.53 for holes (root mean square), with the largest misses on wide gaps. Their differences between two substrates under one metal beat predicting none, though for electrons only narrowly without the gaps of over 5 eV, but those between two metals on one substrate didn't: they were 0.44 eV off against 0.38, though 70% of those measured at 0.2 eV or more had the right sign. The works were compared with those of 62 pairs, mostly from liquid drops on ceramics or glass and then raised by 28% (the median by which the solid metals' calculated surface energies exceed their liquids' measured surface tensions), and were 0.76 J/m² too high on average, most of all on nitrides, SiC and diamond, and their differences were worse than predicting none (1.04 against 0.54 J/m²). The dipole is unchecked. Where two metals' barriers were calculated to differ by 0.65 eV or more, the measured difference was typically a third of that, so a ranking of metals is the calculation's, and may not hold in real contacts. The 25 electron barriers that were calculated at 0.6 eV or less, with 1.5 eV or more for holes, were 0.5 eV too low on average. About a fifth of the library was added after this comparison: most of its magnets, ordered alloys and semimetals, every crystal of over 24 atoms, and those with Pr, Nd or a noble gas. Eleven electron barriers with those metals, seven of them Cr's, were then 0.77 eV off, or 0.43 without Cr on BN, which was 2.2 eV too low. Three more were stopped unfinished.", "properties": {"electron barrier": {"bar": "missed, with an error in a change of substrate of 0.63 eV, against a bar of 0.40 and 1.31 for predicting no change", "least_change_taken_as_resolved": "0.65 eV"}, "hole barrier": {"bar": "missed, with an error in a change of substrate of 0.80 eV, against a bar of 0.40 and 1.71 for predicting no change", "least_change_taken_as_resolved": "0.8 eV"}}, "failed": {"a barrier's change between two metals on one substrate": "an error of 0.44 eV, against a bar of 0.40 and 0.38 for predicting no change", "work of separation": "an error in a change of 1.04 J/m², against a bar of 0.45 and 0.54 for predicting no change"}}, "known_limit": "Against measurements of liquid metals on crystals with a gap, this method's works of separation did worse than predicting no change. They are those of ideal, clean faces, and can be many times the measured ones, above all on diamond, SiC and nitrides.", "warnings": ["Nothing tests how far the two crystals would react in time, or whether this interface could be grown. Other faces, endings or oxygen contents can give very different values."], "caution": "Some of these results are doubtful; see the notes after them.", "substrate": {"formula": "SiC", "space_group": "P6_3mc (4H)", "lattice_lengths_A": [3.074, 3.074, 10.063], "face": "(10-10)", "cells_in_the_ending": 1, "outer_planes_before_relaxing": "SiC, Si₂C₂ at 0.9 Å, SiC at 1.8 Å, SiC at 2.7 Å", "on_the_relaxed_bare_face": "each element's outermost atom lies at a depth of 0.0 Å for C and 0.1 Å for Si", "hse06_gap_eV": 3.14, "r2scan_rvv10_gap_without_spin_orbit_coupling_eV": 2.57, "spin_orbit_coupling_included": false, "bare_ionisation_energy_eV": 6.39, "bare_electron_affinity_eV": 3.25}, "film": {"formula": "Mo3Al2C", "space_group": "P4_132", "lattice_lengths_A": [6.846, 6.846, 6.846], "face": "(100)", "cells_in_the_ending": 1, "outer_planes_before_relaxing": "MoC, MoAl at 0.5 Å, MoAl at 1.3 Å, MoC at 1.7 Å", "on_the_relaxed_bare_face": "each element's outermost atom lies at a depth of 0.0 Å for C, 0.1 Å for Al and 0.3 Å for Mo", "note": "The lattice lengths are the unstrained crystal's, and the bare levels the strained film's.", "bare_work_function_eV": 4.39}, "fit": "2 cells of Mo₃Al₂C(100) on 3 of SiC(10-10), with [01-1] along [1-210], in 92.8 Å² and 252 atoms; the film is strained by +3.9% and −4.8% in the plane and +0.9% along its normal", "values": {"electron_barrier_eV": 1.66, "hole_barrier_eV": 1.48, "work_of_separation_J_per_m2": 3.55, "shortest_distance_across_A": 1.56, "interface_dipole_eV": -0.52}, "standard_errors": {"work_of_separation_J_per_m2": 0.04, "electron_barrier_eV": 0.01, "hole_barrier_eV": 0.01, "interface_dipole_eV": 0.04, "shortest_distance_across_A": 0.02}, "definitions": {"electron_barrier_eV": "The substrate's conduction edge less the Fermi level.", "hole_barrier_eV": "The Fermi level less the substrate's valence edge.", "work_of_separation_J_per_m2": "The energy to part the interface into two relaxed slabs, with the film still strained.", "shortest_distance_across_A": "The shortest distance between an atom of the substrate and one of the film.", "interface_dipole_eV": "How far joining raises the film's levels against the substrate's, from where a common vacuum level puts them.", "standard_errors": "Rough allowances for tied endings, a field in a slab, charge in r²SCAN's bands or a semimetal's gap on the k-mesh. They aren't statistical, and leave out the method's own error."}, "search": ["the learned potential PET-MAD, with D3's dispersion, relaxed 48 placings of 3 pairs of endings, and has a work of separation of 3.69 J/m² for this one", "SiC ends, before relaxing and in one cell of its face, in SiC, Si₂C₂ at 0.9 Å, SiC at 1.8 Å, SiC at 2.7 Å", "Mo₃Al₂C ends, before relaxing and in one cell of its face, in MoC, MoAl at 0.5 Å, MoAl at 1.3 Å, MoC at 1.7 Å", "Mo₃Al₂C is chiral, and the search may have laid it in either hand"], "other_endings": ["in the same DFT with Mo₃Al₂C ending in MoAl, MoC at 0.5 Å, MoAl at 1.0 Å, MoAl at 1.8 Å, which ranks 0.02 J/m² behind: electron barrier 1.64 eV, hole barrier 1.50 eV, dipole −0.45 eV and work of separation 3.47 J/m², with a bare work function of 4.45 eV for Mo₃Al₂C and C–C nearest across (its joined cell's furthest atom, of Al, moved 1.01 Å; less sure, for states deep in a bare slab's gap)", "in the same DFT with Mo₃Al₂C ending in MoAl, MoAl at 0.9 Å, MoC at 1.3 Å, MoAl at 1.8 Å, which ranks 0.40 J/m² behind: electron barrier 1.80 eV, hole barrier 1.34 eV, dipole −0.76 eV and work of separation 3.17 J/m², with a bare work function of 4.29 eV for Mo₃Al₂C and Al–C nearest across (its joined cell's furthest atom, of Al, moved 1.34 Å; less sure, for states deep in a bare slab's gap and a rearranged joined cell)", "another pair of endings ties with the first, in this ranking or in the potential's alone, so its values could have come first"], "bonding": "shortest distance across 1.56 Å (C–C, the film's atom first); contacts within 1.17 times their covalent radii and 0.7 Å of both atoms' shortest: C–C 1.1 per nm² at 1.56 Å, C–Si 1.1 per nm² at 1.79 Å, Al–C 2.2 per nm² at 2.10–2.23 Å, Mo–C 6.5 per nm² at 2.18–2.55 Å, Mo–Si 10.8 per nm² at 2.47–3.10 Å, Al–Si 2.2 per nm² at 2.55–2.59 Å", "structure": {"cell_A": [[9.222, 0.0, 0.0], [0.0, 10.063, 0.0], [0.0, 0.0, 43.2]], "symbols": "Si C Si Si C C Si C Si C Si Si C C Si C Si C Si Si C C Si C Si C Si Si C C Si C Si C Si Si C C Si C Si C Si Si C C Si C Si C Si Si C C Si C Si C Si Si C C Si C Si C Si Si C C Si C Si C Si Si C C Si C Si C Si Si C C Si C Si C Si Si C C Si C Si C Si Si C C Si C Si C Si Si C C Si C Si C Si Si C C Si C Si C Si Si C C Si C Si C Si Si C C Si C Si C Si Si C C Si C Si C Si Si C C Si C Si C Si Si C C Si C Si C Si Si C C Si C Al Mo Mo Al Mo C Al Mo Mo Al Mo C Al Mo Mo Al Mo C Al Mo Mo Al Mo C Al Mo Mo Al Mo C Al Mo Mo Al Mo C Al Mo Mo Al Mo C Al Mo Mo Al Mo C Al Mo Mo Al Mo C Al Mo Mo Al Mo C Al Mo Mo Al Mo C Al Mo Mo Al Mo C Al Mo Mo Al Mo C Al Mo Mo Al Mo C", "substrate_atoms": 168, "positions_from_the_learned_potential_A": [[1.54, 2.4, 6.62], [1.54, 0.69, 6.55], [3.07, 9.98, 7.16], [3.07, 5.07, 7.47], [3.07, 8.19, 7.4], [3.07, 3.26, 7.17], [1.54, 7.62, 8.13], [1.54, 5.69, 8.21], [0.0, 2.47, 9.12], [9.22, 0.63, 9.08], [1.54, 0.0, 9.95], [1.54, 5.05, 10.01], [1.54, 8.18, 9.99], [1.54, 3.17, 9.94], [3.07, 7.58, 10.85], [3.07, 5.66, 10.86], [1.54, 2.52, 11.75], [1.54, 0.62, 11.75], [3.07, 0.0, 12.63], [3.07, 5.03, 12.63], [3.07, 8.18, 12.63], [3.07, 3.15, 12.63], [1.54, 7.55, 13.52], [1.54, 5.66, 13.52], [0.0, 2.52, 14.41], [0.0, 0.62, 14.41], [1.54, 0.0, 15.29], [1.54, 5.03, 15.29], [1.54, 8.18, 15.29], [1.54, 3.15, 15.29], [3.07, 7.55, 16.18], [3.07, 5.66, 16.18], [1.54, 2.52, 17.07], [1.54, 0.62, 17.07], [3.07, 0.0, 17.96], [3.07, 5.03, 17.96], [3.07, 8.18, 17.96], [3.07, 3.15, 17.96], [1.54, 7.55, 18.84], [1.54, 5.66, 18.84], [0.01, 2.52, 19.77], [0.0, 0.63, 19.76], [1.54, 0.02, 20.65], [1.54, 5.02, 20.6], [1.53, 8.2, 20.61], [1.54, 3.14, 20.7], [3.08, 7.54, 21.43], [3.08, 5.65, 21.44], [1.59, 2.52, 22.54], [1.55, 0.64, 22.47], [9.21, 0.0, 23.34], [0.01, 5.06, 23.13], [9.18, 8.19, 23.21], [0.03, 3.19, 23.42], [1.55, 7.5, 23.96], [1.53, 5.7, 23.94], [4.61, 2.4, 6.62], [4.61, 0.69, 6.55], [6.15, 9.98, 7.16], [6.15, 5.07, 7.47], [6.15, 8.19, 7.4], [6.15, 3.26, 7.17], [4.61, 7.62, 8.13], [4.61, 5.69, 8.21], [3.07, 2.47, 9.12], [3.07, 0.63, 9.08], [4.61, 0.0, 9.95], [4.61, 5.05, 10.01], [4.61, 8.18, 9.99], [4.61, 3.17, 9.94], [6.15, 7.58, 10.85], [6.15, 5.66, 10.86], [4.61, 2.52, 11.75], [4.61, 0.62, 11.75], [6.15, 0.0, 12.63], [6.15, 5.03, 12.63], [6.15, 8.18, 12.63], [6.15, 3.15, 12.63], [4.61, 7.55, 13.52], [4.61, 5.66, 13.52], [3.07, 2.52, 14.41], [3.07, 0.62, 14.41], [4.61, 0.0, 15.29], [4.61, 5.03, 15.29], [4.61, 8.18, 15.29], [4.61, 3.15, 15.29], [6.15, 7.55, 16.18], [6.15, 5.66, 16.18], [4.61, 2.52, 17.07], [4.61, 0.62, 17.07], [6.15, 0.0, 17.96], [6.15, 5.03, 17.96], [6.15, 8.18, 17.96], [6.15, 3.15, 17.96], [4.61, 7.55, 18.84], [4.61, 5.66, 18.84], [3.08, 2.52, 19.77], [3.07, 0.63, 19.74], [4.61, 0.02, 20.62], [4.61, 5.02, 20.6], [4.6, 8.2, 20.58], [4.62, 3.14, 20.68], [6.15, 7.56, 21.4], [6.15, 5.68, 21.43], [4.62, 2.52, 22.51], [4.63, 0.65, 22.39], [3.14, 10.06, 23.3], [3.06, 5.01, 23.22], [3.1, 8.16, 23.19], [3.1, 3.16, 23.45], [4.64, 7.47, 24.0], [4.57, 5.63, 24.09], [7.68, 2.4, 6.62], [7.68, 0.69, 6.55], [9.22, 9.98, 7.16], [9.22, 5.07, 7.47], [9.22, 8.19, 7.4], [9.22, 3.26, 7.17], [7.68, 7.62, 8.13], [7.68, 5.69, 8.21], [6.15, 2.47, 9.12], [6.15, 0.63, 9.08], [7.68, 0.0, 9.95], [7.68, 5.05, 10.01], [7.68, 8.18, 9.99], [7.68, 3.17, 9.94], [9.22, 7.58, 10.85], [9.22, 5.66, 10.86], [7.68, 2.52, 11.75], [7.68, 0.62, 11.75], [9.22, 0.0, 12.63], [9.22, 5.03, 12.63], [9.22, 8.18, 12.63], [9.22, 3.15, 12.63], [7.68, 7.55, 13.52], [7.68, 5.66, 13.52], [6.15, 2.52, 14.41], [6.15, 0.62, 14.41], [7.68, 0.0, 15.29], [7.68, 5.03, 15.29], [7.68, 8.18, 15.29], [7.68, 3.15, 15.29], [9.22, 7.55, 16.18], [9.22, 5.66, 16.18], [7.68, 2.52, 17.07], [7.68, 0.62, 17.07], [9.22, 0.0, 17.96], [9.22, 5.03, 17.96], [9.22, 8.18, 17.96], [9.22, 3.15, 17.96], [7.68, 7.55, 18.84], [7.68, 5.66, 18.84], [6.15, 2.52, 19.76], [6.16, 0.63, 19.74], [7.68, 0.03, 20.65], [7.68, 5.02, 20.59], [7.7, 8.21, 20.58], [7.69, 3.14, 20.7], [9.21, 7.56, 21.45], [9.21, 5.68, 21.4], [7.67, 2.53, 22.53], [7.66, 0.65, 22.48], [6.11, 10.03, 23.37], [6.12, 5.1, 23.2], [6.14, 8.14, 23.11], [6.15, 3.25, 23.39], [7.59, 7.47, 24.03], [7.73, 5.62, 24.08], [0.41, 6.7, 36.65], [5.92, 4.15, 36.37], [3.29, 6.45, 35.89], [1.46, 2.0, 36.0], [3.67, 3.51, 35.18], [7.77, 3.42, 35.64], [1.26, 4.63, 35.34], [7.91, 5.37, 34.88], [1.58, 7.8, 34.2], [0.65, 0.41, 34.13], [8.8, 2.97, 33.75], [8.87, 7.11, 33.83], [2.87, 5.4, 33.36], [2.24, 2.4, 33.14], [0.27, 5.6, 32.56], [6.96, 4.68, 32.38], [9.16, 8.48, 32.04], [0.72, 3.47, 32.09], [2.38, 7.23, 31.63], [0.32, 1.34, 31.45], [2.18, 4.31, 30.85], [7.59, 6.52, 30.74], [8.78, 3.93, 30.29], [4.16, 4.6, 30.31], [0.71, 6.48, 29.91], [6.11, 4.27, 29.75], [3.4, 6.22, 29.2], [1.35, 2.24, 28.94], [3.76, 3.43, 28.44], [7.58, 3.48, 28.53], [1.41, 4.7, 28.14], [8.03, 5.6, 28.1], [1.46, 7.44, 27.53], [0.73, 0.47, 27.21], [8.83, 3.01, 26.97], [8.66, 7.12, 26.85], [3.06, 5.57, 26.28], [2.11, 3.02, 25.96], [0.38, 5.48, 25.77], [7.26, 3.88, 25.17], [0.04, 8.64, 25.52], [0.22, 3.28, 24.94], [5.02, 1.67, 36.65], [1.31, 9.18, 36.37], [7.9, 1.42, 35.89], [6.07, 7.03, 36.0], [8.28, 8.54, 35.18], [3.16, 8.45, 35.64], [5.87, 9.66, 35.34], [3.3, 0.34, 34.88], [6.2, 2.77, 34.2], [5.26, 5.45, 34.13], [4.19, 8.0, 33.75], [4.26, 2.08, 33.83], [7.48, 0.37, 33.36], [6.85, 7.43, 33.14], [4.88, 0.57, 32.56], [2.35, 9.72, 32.38], [4.55, 3.45, 32.04], [5.33, 8.5, 32.09], [6.99, 2.2, 31.63], [4.93, 6.37, 31.45], [6.79, 9.34, 30.85], [2.98, 1.49, 30.74], [4.14, 8.96, 30.29], [8.71, 9.75, 30.32], [5.31, 1.51, 29.89], [1.42, 9.58, 29.72], [7.98, 1.37, 29.17], [5.94, 7.22, 29.02], [8.37, 8.47, 28.62], [2.82, 8.5, 28.76], [5.99, 9.8, 28.21], [3.41, 0.7, 28.04], [6.06, 2.52, 27.34], [5.48, 5.4, 27.16], [4.16, 7.98, 27.31], [4.01, 2.14, 26.62], [7.6, 0.55, 26.16], [6.72, 7.94, 26.5], [5.0, 0.4, 25.75], [2.57, 9.38, 25.69], [4.65, 3.61, 25.3], [4.83, 8.45, 25.49]], "relaxed_positions_A": [[1.54, 2.4, 6.62], [1.54, 0.69, 6.55], [3.07, 9.98, 7.16], [3.07, 5.07, 7.47], [3.07, 8.19, 7.4], [3.07, 3.26, 7.17], [1.54, 7.62, 8.13], [1.54, 5.69, 8.21], [0.0, 2.47, 9.12], [9.22, 0.63, 9.08], [1.54, 0.0, 9.95], [1.54, 5.05, 10.01], [1.54, 8.18, 9.99], [1.54, 3.17, 9.94], [3.07, 7.58, 10.85], [3.07, 5.66, 10.86], [1.54, 2.52, 11.75], [1.54, 0.62, 11.75], [3.07, 0.0, 12.63], [3.07, 5.03, 12.63], [3.07, 8.18, 12.63], [3.07, 3.15, 12.63], [1.54, 7.55, 13.52], [1.54, 5.66, 13.52], [0.0, 2.52, 14.41], [0.0, 0.62, 14.41], [1.54, 0.0, 15.29], [1.54, 5.03, 15.29], [1.54, 8.18, 15.29], [1.54, 3.15, 15.29], [3.07, 7.55, 16.18], [3.07, 5.66, 16.18], [1.54, 2.52, 17.07], [1.54, 0.62, 17.07], [3.07, 0.0, 17.96], [3.07, 5.03, 17.96], [3.07, 8.18, 17.96], [3.07, 3.15, 17.96], [1.54, 7.55, 18.84], [1.54, 5.66, 18.84], [0.01, 2.52, 19.78], [-0.0, 0.63, 19.76], [1.54, 0.02, 20.66], [1.54, 5.02, 20.6], [1.53, 8.19, 20.62], [1.54, 3.13, 20.7], [3.08, 7.53, 21.45], [3.07, 5.65, 21.45], [1.58, 2.51, 22.54], [1.55, 0.62, 22.49], [9.2, -0.0, 23.35], [0.01, 5.04, 23.15], [9.17, 8.17, 23.25], [0.04, 3.18, 23.43], [1.56, 7.51, 23.99], [1.53, 5.71, 23.98], [4.61, 2.4, 6.62], [4.61, 0.69, 6.55], [6.15, 9.98, 7.16], [6.15, 5.07, 7.47], [6.15, 8.19, 7.4], [6.15, 3.26, 7.17], [4.61, 7.62, 8.13], [4.61, 5.69, 8.21], [3.07, 2.47, 9.12], [3.07, 0.63, 9.08], [4.61, 0.0, 9.95], [4.61, 5.05, 10.01], [4.61, 8.18, 9.99], [4.61, 3.17, 9.94], [6.15, 7.58, 10.85], [6.15, 5.66, 10.86], [4.61, 2.52, 11.75], [4.61, 0.62, 11.75], [6.15, 0.0, 12.63], [6.15, 5.03, 12.63], [6.15, 8.18, 12.63], [6.15, 3.15, 12.63], [4.61, 7.55, 13.52], [4.61, 5.66, 13.52], [3.07, 2.52, 14.41], [3.07, 0.62, 14.41], [4.61, 0.0, 15.29], [4.61, 5.03, 15.29], [4.61, 8.18, 15.29], [4.61, 3.15, 15.29], [6.15, 7.55, 16.18], [6.15, 5.66, 16.18], [4.61, 2.52, 17.07], [4.61, 0.62, 17.07], [6.15, 0.0, 17.96], [6.15, 5.03, 17.96], [6.15, 8.18, 17.96], [6.15, 3.15, 17.96], [4.61, 7.55, 18.84], [4.61, 5.66, 18.84], [3.07, 2.52, 19.77], [3.07, 0.63, 19.74], [4.61, 0.02, 20.62], [4.6, 5.02, 20.6], [4.6, 8.2, 20.58], [4.61, 3.14, 20.67], [6.15, 7.55, 21.4], [6.14, 5.67, 21.45], [4.62, 2.52, 22.51], [4.62, 0.64, 22.39], [3.14, 10.05, 23.33], [3.05, 5.0, 23.23], [3.1, 8.16, 23.2], [3.1, 3.16, 23.44], [4.64, 7.46, 24.01], [4.56, 5.62, 24.11], [7.68, 2.4, 6.62], [7.68, 0.69, 6.55], [9.22, 9.98, 7.16], [9.22, 5.07, 7.47], [9.22, 8.19, 7.4], [9.22, 3.26, 7.17], [7.68, 7.62, 8.13], [7.68, 5.69, 8.21], [6.15, 2.47, 9.12], [6.15, 0.63, 9.08], [7.68, 0.0, 9.95], [7.68, 5.05, 10.01], [7.68, 8.18, 9.99], [7.68, 3.17, 9.94], [9.22, 7.58, 10.85], [9.22, 5.66, 10.86], [7.68, 2.52, 11.75], [7.68, 0.62, 11.75], [9.22, 0.0, 12.63], [9.22, 5.03, 12.63], [9.22, 8.18, 12.63], [9.22, 3.15, 12.63], [7.68, 7.55, 13.52], [7.68, 5.66, 13.52], [6.15, 2.52, 14.41], [6.15, 0.62, 14.41], [7.68, 0.0, 15.29], [7.68, 5.03, 15.29], [7.68, 8.18, 15.29], [7.68, 3.15, 15.29], [9.22, 7.55, 16.18], [9.22, 5.66, 16.18], [7.68, 2.52, 17.07], [7.68, 0.62, 17.07], [9.22, 0.0, 17.96], [9.22, 5.03, 17.96], [9.22, 8.18, 17.96], [9.22, 3.15, 17.96], [7.68, 7.55, 18.84], [7.68, 5.66, 18.84], [6.15, 2.52, 19.77], [6.15, 0.63, 19.74], [7.68, 0.02, 20.66], [7.67, 5.02, 20.6], [7.7, 8.2, 20.59], [7.69, 3.14, 20.69], [9.22, 7.55, 21.46], [9.21, 5.68, 21.42], [7.67, 2.53, 22.53], [7.65, 0.64, 22.48], [6.08, 10.02, 23.38], [6.1, 5.07, 23.21], [6.14, 8.14, 23.12], [6.14, 3.23, 23.4], [7.58, 7.45, 24.04], [7.71, 5.6, 24.1], [0.38, 6.72, 36.71], [5.89, 4.16, 36.44], [3.26, 6.47, 35.95], [1.43, 2.02, 36.06], [3.64, 3.52, 35.25], [7.74, 3.44, 35.7], [1.23, 4.64, 35.4], [7.88, 5.39, 34.95], [1.56, 7.82, 34.27], [0.62, 0.43, 34.2], [8.77, 2.99, 33.82], [8.84, 7.13, 33.89], [2.84, 5.42, 33.42], [2.21, 2.42, 33.2], [0.24, 5.62, 32.62], [6.94, 4.7, 32.45], [9.13, 8.5, 32.11], [0.69, 3.48, 32.15], [2.35, 7.25, 31.69], [0.29, 1.35, 31.52], [2.15, 4.32, 30.92], [7.56, 6.54, 30.81], [8.76, 3.9, 30.33], [4.12, 4.61, 30.35], [0.68, 6.46, 29.95], [6.08, 4.28, 29.8], [3.37, 6.28, 29.23], [1.34, 2.24, 28.96], [3.76, 3.44, 28.49], [7.53, 3.47, 28.57], [1.43, 4.7, 28.18], [8.03, 5.6, 28.12], [1.45, 7.43, 27.57], [0.62, 0.45, 27.28], [8.82, 3.04, 27.04], [8.67, 7.1, 26.86], [3.03, 5.55, 26.23], [2.06, 2.95, 26.08], [0.38, 5.43, 25.81], [7.23, 3.9, 25.23], [-0.02, 8.62, 25.53], [0.23, 3.3, 24.97], [4.99, 1.69, 36.71], [1.28, 9.2, 36.44], [7.88, 1.44, 35.95], [6.04, 7.05, 36.06], [8.25, 8.56, 35.25], [3.13, 8.47, 35.7], [5.84, 9.67, 35.4], [3.27, 0.36, 34.95], [6.17, 2.79, 34.27], [5.23, 5.46, 34.2], [4.16, 8.02, 33.82], [4.23, 2.1, 33.89], [7.45, 0.39, 33.42], [6.82, 7.45, 33.2], [4.85, 0.59, 32.62], [2.33, 9.73, 32.45], [4.52, 3.47, 32.11], [5.3, 8.51, 32.15], [6.96, 2.22, 31.69], [4.9, 6.38, 31.52], [6.76, 9.36, 30.92], [2.95, 1.51, 30.81], [4.14, 8.98, 30.33], [8.69, 9.75, 30.39], [5.29, 1.49, 29.93], [1.41, 9.56, 29.79], [7.96, 1.4, 29.23], [5.92, 7.22, 29.06], [8.37, 8.45, 28.69], [2.82, 8.48, 28.79], [6.04, 9.8, 28.24], [3.37, 0.64, 28.08], [6.01, 2.47, 27.36], [5.46, 5.39, 27.21], [4.15, 8.05, 27.32], [3.98, 2.11, 26.7], [7.55, 0.62, 25.98], [6.75, 7.95, 26.57], [4.96, 0.34, 25.81], [2.45, 9.48, 25.71], [4.62, 3.55, 25.35], [4.98, 8.38, 25.51]], "largest_force_eV_per_A": 0.079}, "notes_on_the_results": {"warnings": ["Alone, the slab of SiC has states deep in its gap, as a face that isn't fully reconstructed does. Its bare levels, the dipole and the work may therefore be far from a real surface's, and so may the line-up where the crystals hardly bond.", "Alone, the slab of Mo₃Al₂C has rearranged, moving an atom of C by 1.9 Å. Its bare levels are that slab's, and the work is measured against it."]}, "run_times": ["structure search with the learned potential PET-MAD and D3 (252 atoms): 1,344 s on 16 vCPUs (AMD EPYC).", "r²SCAN+rVV10 potentials and edges of a bulk crystal in our DFT code (8 atoms): 9 s on 16 vCPUs (AMD EPYC).", "HSE06 band edges of a bulk crystal in our DFT code (8 atoms): 6 s on 16 vCPUs (AMD EPYC).", "r²SCAN+rVV10 relaxation of a slab in our DFT code, 7 runs (84 to 252 atoms): 66 to 1,054 s each on 16 vCPUs (AMD EPYC, Intel Xeon).", "r²SCAN+rVV10 single point of a slab in our DFT code, 3 runs (252 atoms): 264 to 506 s each on 60 vCPUs (Intel Xeon).", "r²SCAN+rVV10 single point of a slab in our DFT code, 4 runs (84 to 168 atoms): 64 to 173 s each on 16 vCPUs (AMD EPYC, Intel Xeon)."]}